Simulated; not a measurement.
{"material": "Fm-3m ZrN(100) on R-3m RbHoS₂(10-11)", "family": "metals on semiconductors and insulators", "design": {"substrate": "RbHoS2", "film": "ZrN", "fit": 1}, "method": "One abrupt interface between two stoichiometric slabs in vacuum, at 0 K, with the film strained to the substrate. Indices are on the axes of each space group's standard setting. Each crystal was relaxed beforehand in r²SCAN+rVV10 in VASP. The learned potential PET-MAD ranked its faces and endings, and with D3 chose the arrangement, and but for magnetic metals and some other magnets set the film's thinning and inner displacements and each slab's far face, which DFT holds as they are. r²SCAN+rVV10 in our DFT code (PAW, 480 eV, dipole correction) relaxed up to 6 Å on each side of the interface, and the same atoms of each slab alone, for up to three pairs of endings. The values are those of the pair with the highest work of separation less the cost of its two cuts, which is the potential's less what the bare slabs gain in DFT. Band edges are those of the unstrained bulk crystals in HSE06, plus any spin–orbit shift from r²SCAN in VASP, lined up by the atoms' potentials in each slab's middle, and followed to the interface along any field there.", "check_against_measurements": {"summary": "The barriers were compared with published measurements on 249 pairs, whatever face was measured and with a pair's two barriers related by its measured gap, and were 0.45 eV off for electrons and 0.53 for holes (root mean square), with the largest misses on wide gaps. Their differences between two substrates under one metal beat predicting none, though for electrons only narrowly without the gaps of over 5 eV, but those between two metals on one substrate didn't: they were 0.44 eV off against 0.38, though 70% of those measured at 0.2 eV or more had the right sign. The works were compared with those of 62 pairs, mostly from liquid drops on ceramics or glass and then raised by 28% (the median by which the solid metals' calculated surface energies exceed their liquids' measured surface tensions), and were 0.76 J/m² too high on average, most of all on nitrides, SiC and diamond, and their differences were worse than predicting none (1.04 against 0.54 J/m²). The dipole is unchecked. Where two metals' barriers were calculated to differ by 0.65 eV or more, the measured difference was typically a third of that, so a ranking of metals is the calculation's, and may not hold in real contacts. The 25 electron barriers that were calculated at 0.6 eV or less, with 1.5 eV or more for holes, were 0.5 eV too low on average. About a fifth of the library was added after this comparison: most of its magnets, ordered alloys and semimetals, every crystal of over 24 atoms, and those with Pr, Nd or a noble gas. Eleven electron barriers with those metals, seven of them Cr's, were then 0.77 eV off, or 0.43 without Cr on BN, which was 2.2 eV too low. Three more were stopped unfinished.", "properties": {"electron barrier": {"bar": "missed, with an error in a change of substrate of 0.63 eV, against a bar of 0.40 and 1.31 for predicting no change", "least_change_taken_as_resolved": "0.65 eV"}, "hole barrier": {"bar": "missed, with an error in a change of substrate of 0.80 eV, against a bar of 0.40 and 1.71 for predicting no change", "least_change_taken_as_resolved": "0.8 eV"}}, "failed": {"a barrier's change between two metals on one substrate": "an error of 0.44 eV, against a bar of 0.40 and 0.38 for predicting no change", "work of separation": "an error in a change of 1.04 J/m², against a bar of 0.45 and 0.54 for predicting no change"}}, "known_limit": "Against measurements of liquid metals on crystals with a gap, this method's works of separation did worse than predicting no change. They are those of ideal, clean faces, and can be many times the measured ones, above all on diamond, SiC and nitrides. Where our DFT code holds a lanthanide's 4f shell in the core, it uses pslibrary's PAW files with an added f projector. That projector was set by agreement with VASP, so a repeat in VASP isn't wholly independent.", "warnings": ["The 4f electrons of Ho are held in the core, as for a trivalent atom, by pslibrary's PAW files with an added f projector that was set by agreement with VASP.", "Nothing tests how far the two crystals would react in time, or whether this interface could be grown. Other faces, endings or oxygen contents can give very different values."], "caution": "Some of these results are doubtful; see the notes after them.", "substrate": {"formula": "RbHoS2", "space_group": "R-3m", "lattice_lengths_A": [4.022, 4.022, 22.815], "face": "(10-11)", "cells_in_the_ending": 2, "outer_planes_before_relaxing": "Rb, S₂ at 0.8 Å, Ho₂ at 1.7 Å, S₂ at 2.6 Å", "on_the_relaxed_bare_face": "each element's outermost atom lies at a depth of 0.0 Å for Rb, 1.0 Å for S and 2.1 Å for Ho", "hse06_gap_eV": 3.16, "r2scan_rvv10_gap_without_spin_orbit_coupling_eV": 2.62, "spin_orbit_coupling_included": true, "bare_ionisation_energy_eV": 4.76, "bare_electron_affinity_eV": 1.6}, "film": {"formula": "ZrN", "space_group": "Fm-3m", "lattice_lengths_A": [4.58, 4.58, 4.58], "face": "(100)", "cells_in_the_ending": 1, "outer_planes_before_relaxing": "ZrN, ZrN at 2.3 Å", "on_the_relaxed_bare_face": "each element's outermost atom lies at a depth of 0.0 Å for N and 0.2 Å for Zr", "note": "The lattice lengths are the unstrained crystal's, and the bare levels the strained film's.", "bare_work_function_eV": 2.14}, "fit": "12 cells of ZrN(100) on 4 of RbHoS₂(10-11), with [011] along [2-31-1], in 123.8 Å² and 240 atoms; the film is strained by +0.7% and −2.4% in the plane and +0.5% along its normal", "values": {"electron_barrier_eV": 0.13, "hole_barrier_eV": 3.02, "work_of_separation_J_per_m2": 0.49, "shortest_distance_across_A": 2.79, "interface_dipole_eV": 0.41}, "standard_errors": {"electron_barrier_eV": 0.2, "hole_barrier_eV": 0.2, "interface_dipole_eV": 0.2}, "definitions": {"electron_barrier_eV": "The substrate's conduction edge less the Fermi level.", "hole_barrier_eV": "The Fermi level less the substrate's valence edge.", "work_of_separation_J_per_m2": "The energy to part the interface into two relaxed slabs, with the film still strained.", "shortest_distance_across_A": "The shortest distance between an atom of the substrate and one of the film.", "interface_dipole_eV": "How far joining raises the film's levels against the substrate's, from where a common vacuum level puts them.", "standard_errors": "Rough allowances for tied endings, a field in a slab, charge in r²SCAN's bands or a semimetal's gap on the k-mesh. They aren't statistical, and leave out the method's own error."}, "search": ["the learned potential PET-MAD, with D3's dispersion, relaxed 32 placings, and has a work of separation of 0.60 J/m² for this one", "RbHoS₂(10-11) is made neutral by a partly filled outer plane, and ends, before relaxing and in 2 cells of its face, in Rb, S₂ at 0.8 Å, Ho₂ at 1.7 Å, S₂ at 2.6 Å", "ZrN ends, before relaxing and in one cell of its face, in ZrN, ZrN at 2.3 Å", "the potential has no spin, and was given Y in place of Ho"], "other_endings": [], "bonding": "shortest distance across 2.79 Å (Zr–S, the film's atom first); contacts within 1.17 times their covalent radii and 0.7 Å of both atoms' shortest: Zr–S 3.2 per nm² at 2.79–3.08 Å, Zr–Rb 2.4 per nm² at 2.95–3.46 Å, N–Rb 3.2 per nm² at 3.12–3.30 Å, Zr–Ho 1.6 per nm² at 4.23–4.25 Å", "structure": {"cell_A": [[-6.034, -7.693, 0.0], [10.056, -7.693, 0.0], [0.0, 0.0, 48.0]], "symbols": "Rb S S Ho Ho S S Rb Rb S S Ho Ho S S Rb Rb S S Ho Ho S S Rb Rb S S Ho Ho S S Rb Rb S S Ho Ho S S Rb Rb S S Ho Ho S S Rb Rb S S Ho Ho S S Rb Rb S S Ho Ho S S Rb Rb S S Ho Ho S S Rb Rb S S Ho Ho S S Rb Rb S S Ho Ho S S Rb Rb S S Ho Ho S S Rb Zr N Zr N Zr N Zr N Zr N Zr N Zr N Zr N Zr N Zr N Zr N Zr N Zr N Zr N Zr N Zr N Zr N Zr N Zr N Zr N Zr N Zr N Zr N Zr N Zr N Zr N Zr N Zr N Zr N Zr N Zr N Zr N Zr N Zr N Zr N Zr N Zr N Zr N Zr N Zr N Zr N Zr N Zr N Zr N Zr N Zr N Zr N Zr N Zr N Zr N Zr N Zr N Zr N Zr N Zr N Zr N Zr N Zr N Zr N Zr N Zr N Zr N Zr N Zr N Zr N Zr N Zr N Zr N Zr N Zr N Zr N Zr N", "substrate_atoms": 96, "positions_from_the_learned_potential_A": [[6.01, -10.58, 6.6], [8.01, -8.34, 7.63], [4.05, -8.28, 7.59], [4.01, -14.7, 8.7], [-2.0, -6.94, 8.74], [-4.04, -5.16, 9.42], [0.02, -5.22, 9.48], [-1.96, -2.73, 10.17], [3.97, -10.41, 10.14], [0.01, -0.22, 11.18], [6.02, -7.92, 11.19], [-4.02, -6.19, 12.03], [0.0, -6.21, 12.04], [-2.01, -4.59, 12.98], [4.02, -12.28, 12.98], [-0.0, -2.1, 13.77], [6.03, -9.8, 13.77], [-4.02, -7.31, 14.57], [-0.0, -7.31, 14.57], [-2.01, -5.69, 15.5], [4.02, -13.38, 15.5], [-0.0, -4.06, 16.42], [6.03, -11.76, 16.42], [4.02, -9.27, 17.22], [8.04, -9.27, 17.22], [-2.01, -6.78, 18.01], [4.02, -14.48, 18.01], [-0.0, -5.16, 18.94], [-4.02, -5.16, 18.94], [4.02, -11.23, 19.87], [-2.01, -3.54, 19.87], [6.03, -8.74, 20.66], [-0.0, -1.05, 20.66], [-0.0, -6.26, 21.46], [-4.02, -6.26, 21.46], [4.02, -12.33, 22.34], [-2.01, -4.65, 22.33], [6.04, -10.63, 23.31], [-0.01, -2.98, 23.33], [8.13, -8.18, 24.1], [3.97, -8.18, 24.22], [3.98, -13.42, 24.98], [-2.02, -5.78, 24.84], [5.99, -11.78, 25.67], [0.0, -4.1, 25.72], [-2.07, -3.04, 27.08], [4.11, -10.25, 26.92], [-2.02, -7.89, 27.08], [-2.04, -10.58, 6.6], [-0.03, -8.34, 7.63], [-3.99, -8.28, 7.59], [2.0, -7.01, 8.7], [6.04, -6.94, 8.74], [4.01, -5.16, 9.42], [2.03, -12.91, 9.48], [0.05, -10.42, 10.17], [1.96, -2.71, 10.14], [2.02, -7.91, 11.18], [-2.02, -7.92, 11.19], [4.02, -6.19, 12.03], [8.05, -6.21, 12.04], [-0.0, -12.28, 12.98], [2.01, -4.59, 12.98], [2.01, -9.8, 13.77], [-2.01, -9.8, 13.77], [4.02, -7.31, 14.57], [8.04, -7.31, 14.57], [6.03, -5.69, 15.5], [2.01, -5.69, 15.5], [2.01, -11.76, 16.42], [4.02, -4.06, 16.42], [2.01, -1.58, 17.22], [-0.0, -9.27, 17.22], [6.03, -6.78, 18.01], [2.01, -6.78, 18.01], [2.01, -12.85, 18.94], [4.02, -5.16, 18.94], [2.01, -3.54, 19.87], [-0.0, -11.23, 19.87], [-2.01, -8.74, 20.66], [2.01, -8.74, 20.66], [8.04, -6.26, 21.46], [4.02, -6.26, 21.46], [2.01, -4.65, 22.35], [6.03, -4.63, 22.35], [-2.02, -10.63, 23.35], [2.03, -10.65, 23.31], [0.1, -8.21, 24.17], [-4.13, -8.21, 24.21], [2.02, -5.74, 24.94], [6.07, -5.69, 24.95], [4.01, -4.07, 25.74], [2.06, -11.63, 25.76], [0.0, -10.33, 26.95], [1.97, -2.76, 26.97], [6.37, -8.01, 27.05], [2.05, -5.32, 41.19], [1.8, -3.07, 41.4], [4.31, -5.0, 39.0], [2.05, -5.32, 39.03], [2.05, -5.32, 36.72], [2.31, -7.56, 36.72], [4.32, -5.0, 34.42], [2.05, -5.32, 34.42], [2.06, -5.3, 32.12], [4.32, -5.0, 32.09], [4.32, -5.0, 29.93], [2.06, -5.32, 29.73], [-0.46, -3.39, 41.19], [-0.71, -1.15, 41.4], [1.8, -3.07, 39.0], [-0.46, -3.39, 39.03], [-0.46, -3.39, 36.72], [-0.21, -5.64, 36.72], [1.8, -3.07, 34.42], [-0.46, -3.39, 34.42], [-0.46, -3.39, 32.13], [1.8, -3.07, 32.07], [1.82, -3.06, 29.76], [-0.43, -3.39, 29.83], [7.08, -9.16, 41.19], [6.83, -6.92, 41.4], [-0.71, -1.15, 39.0], [7.08, -9.16, 39.03], [7.08, -9.16, 36.72], [-2.72, -3.71, 36.72], [-0.71, -1.15, 34.42], [7.08, -9.16, 34.42], [7.07, -9.18, 32.12], [-0.72, -1.16, 32.1], [-0.71, -1.15, 29.93], [7.06, -9.14, 29.79], [4.57, -7.24, 41.19], [4.32, -5.0, 41.4], [6.83, -6.92, 39.0], [4.57, -7.24, 39.03], [4.57, -7.24, 36.72], [4.82, -9.48, 36.72], [6.83, -6.92, 34.42], [4.57, -7.24, 34.42], [4.55, -7.26, 32.12], [6.83, -6.92, 32.13], [6.84, -6.9, 30.01], [4.57, -7.25, 29.71], [0.04, -7.88, 41.19], [-0.21, -5.64, 41.4], [2.3, -7.56, 39.0], [0.04, -7.88, 39.03], [0.04, -7.88, 36.72], [0.29, -10.12, 36.72], [2.31, -7.56, 34.42], [0.04, -7.88, 34.42], [0.05, -7.89, 32.13], [2.3, -7.56, 32.1], [2.3, -7.55, 29.93], [0.02, -7.88, 29.74], [-2.47, -5.96, 41.19], [-2.72, -3.71, 41.4], [-0.21, -5.64, 39.0], [-2.47, -5.96, 39.03], [-2.47, -5.96, 36.72], [-2.22, -8.2, 36.72], [-0.21, -5.64, 34.42], [-2.47, -5.96, 34.42], [-2.47, -5.93, 32.13], [-0.2, -5.63, 32.1], [-0.2, -5.64, 29.95], [-2.47, -5.97, 29.72], [5.07, -11.73, 41.19], [4.82, -9.48, 41.4], [-2.72, -3.71, 39.0], [5.07, -11.73, 39.03], [5.07, -11.73, 36.72], [-4.73, -6.28, 36.72], [-2.72, -3.71, 34.42], [5.07, -11.73, 34.42], [5.08, -11.72, 32.13], [-2.72, -3.71, 32.06], [-2.69, -3.69, 29.77], [5.09, -11.75, 29.8], [2.56, -9.8, 41.19], [2.31, -7.56, 41.4], [4.82, -9.48, 39.0], [2.56, -9.8, 39.03], [2.56, -9.8, 36.72], [2.81, -12.05, 36.72], [4.82, -9.48, 34.42], [2.56, -9.8, 34.42], [2.54, -9.81, 32.13], [4.81, -9.49, 32.08], [4.76, -9.53, 29.85], [2.52, -9.81, 29.82], [-1.97, -10.44, 41.19], [-2.22, -8.2, 41.4], [0.29, -10.13, 39.0], [-1.97, -10.45, 39.03], [-1.97, -10.44, 36.72], [4.32, -5.0, 36.72], [0.29, -10.12, 34.42], [-1.97, -10.44, 34.42], [-1.97, -10.46, 32.14], [0.29, -10.13, 32.07], [0.28, -10.14, 29.76], [-1.97, -10.43, 29.83], [-4.48, -8.52, 41.19], [-4.73, -6.28, 41.4], [-2.22, -8.2, 39.0], [-4.48, -8.52, 39.03], [-4.48, -8.52, 36.72], [1.8, -3.07, 36.72], [-2.22, -8.2, 34.42], [-4.48, -8.52, 34.42], [-4.5, -8.54, 32.14], [-2.22, -8.2, 32.15], [-2.23, -8.2, 30.05], [-4.47, -8.5, 29.79], [3.06, -14.29, 41.19], [2.81, -12.05, 41.4], [-4.74, -6.28, 39.0], [3.06, -14.29, 39.03], [3.06, -14.29, 36.72], [-0.71, -1.15, 36.72], [-4.73, -6.28, 34.42], [3.06, -14.29, 34.42], [3.06, -14.29, 32.14], [-4.73, -6.28, 32.11], [-4.74, -6.28, 29.96], [3.06, -14.3, 29.72], [0.54, -12.37, 41.19], [0.29, -10.12, 41.4], [2.81, -12.05, 39.0], [0.55, -12.37, 39.03], [0.55, -12.37, 36.72], [6.83, -6.92, 36.72], [2.81, -12.05, 34.42], [0.55, -12.37, 34.42], [0.54, -12.35, 32.13], [2.81, -12.05, 32.09], [2.81, -12.05, 29.92], [0.55, -12.38, 29.77]], "relaxed_positions_A": [[6.01, -10.58, 6.6], [8.01, -8.34, 7.63], [4.05, -8.28, 7.59], [4.01, -14.7, 8.7], [-2.0, -6.94, 8.74], [-4.04, -5.16, 9.42], [0.02, -5.22, 9.48], [-1.96, -2.73, 10.17], [3.97, -10.41, 10.14], [0.01, -0.22, 11.18], [6.02, -7.92, 11.19], [-4.02, -6.19, 12.03], [0.0, -6.21, 12.04], [-2.01, -4.59, 12.98], [4.02, -12.28, 12.98], [0.0, -2.1, 13.77], [6.03, -9.8, 13.77], [-4.02, -7.31, 14.57], [0.0, -7.31, 14.57], [-2.01, -5.69, 15.5], [4.02, -13.38, 15.5], [0.0, -4.06, 16.42], [6.03, -11.76, 16.42], [4.02, -9.27, 17.22], [8.04, -9.27, 17.22], [-2.01, -6.78, 18.01], [4.02, -14.48, 18.01], [0.0, -5.16, 18.94], [-4.02, -5.16, 18.94], [4.02, -11.23, 19.87], [-2.01, -3.54, 19.87], [6.03, -8.74, 20.66], [0.0, -1.05, 20.66], [0.0, -6.26, 21.46], [-4.02, -6.26, 21.46], [4.03, -12.35, 22.35], [-2.01, -4.65, 22.35], [6.03, -10.66, 23.32], [-0.01, -3.0, 23.32], [8.12, -8.21, 24.17], [3.94, -8.18, 24.22], [3.97, -13.41, 24.91], [-2.03, -5.75, 24.83], [5.98, -11.8, 25.7], [0.0, -4.08, 25.75], [-2.07, -2.88, 26.98], [4.04, -10.37, 26.92], [-1.94, -7.82, 27.06], [-2.04, -10.58, 6.6], [-0.03, -8.34, 7.63], [-3.99, -8.28, 7.59], [2.0, -7.01, 8.7], [6.04, -6.94, 8.74], [4.01, -5.16, 9.42], [2.03, -12.91, 9.48], [0.05, -10.42, 10.17], [1.96, -2.71, 10.14], [2.02, -7.91, 11.18], [-2.02, -7.92, 11.19], [4.02, -6.19, 12.03], [8.05, -6.21, 12.04], [0.0, -12.28, 12.98], [2.01, -4.59, 12.98], [2.01, -9.8, 13.77], [-2.01, -9.8, 13.77], [4.02, -7.31, 14.57], [8.04, -7.31, 14.57], [6.03, -5.69, 15.5], [2.01, -5.69, 15.5], [2.01, -11.76, 16.42], [4.02, -4.06, 16.42], [2.01, -1.58, 17.22], [0.0, -9.27, 17.22], [6.03, -6.78, 18.01], [2.01, -6.78, 18.01], [2.01, -12.85, 18.94], [4.02, -5.16, 18.94], [2.01, -3.54, 19.87], [0.0, -11.23, 19.87], [-2.01, -8.74, 20.66], [2.01, -8.74, 20.66], [8.04, -6.26, 21.46], [4.02, -6.26, 21.46], [2.01, -4.65, 22.37], [6.03, -4.64, 22.35], [-2.01, -10.65, 23.32], [2.02, -10.66, 23.27], [0.1, -8.18, 24.18], [-4.13, -8.21, 24.23], [2.03, -5.71, 24.92], [6.06, -5.69, 24.89], [4.01, -4.04, 25.71], [2.03, -11.66, 25.68], [0.02, -10.34, 26.89], [1.99, -2.71, 26.91], [6.12, -7.97, 27.02], [2.06, -5.33, 41.11], [1.81, -3.09, 41.31], [4.32, -5.01, 38.92], [2.06, -5.33, 38.95], [2.06, -5.33, 36.63], [2.32, -7.57, 36.63], [4.33, -5.01, 34.33], [2.06, -5.33, 34.33], [2.06, -5.31, 32.05], [4.33, -5.02, 32.0], [4.33, -5.01, 29.83], [2.07, -5.34, 29.72], [-0.45, -3.41, 41.11], [-0.7, -1.16, 41.31], [1.81, -3.09, 38.92], [-0.45, -3.41, 38.95], [-0.45, -3.41, 36.63], [-0.2, -5.65, 36.63], [1.81, -3.09, 34.33], [-0.45, -3.41, 34.33], [-0.44, -3.41, 32.05], [1.81, -3.09, 31.97], [1.82, -3.08, 29.67], [-0.43, -3.4, 29.78], [7.09, -9.18, 41.11], [6.84, -6.93, 41.31], [-0.7, -1.16, 38.92], [7.09, -9.18, 38.95], [7.09, -9.18, 36.63], [-2.71, -3.73, 36.63], [-0.7, -1.16, 34.33], [7.09, -9.18, 34.33], [7.08, -9.2, 32.05], [-0.71, -1.16, 31.99], [-0.7, -1.17, 29.81], [7.07, -9.15, 29.75], [4.58, -7.25, 41.11], [4.33, -5.01, 41.31], [6.84, -6.93, 38.92], [4.58, -7.25, 38.95], [4.58, -7.25, 36.63], [4.83, -9.5, 36.63], [6.84, -6.93, 34.33], [4.58, -7.25, 34.33], [4.57, -7.27, 32.04], [6.84, -6.93, 32.05], [6.86, -6.91, 29.92], [4.59, -7.26, 29.66], [0.05, -7.89, 41.11], [-0.2, -5.65, 41.31], [2.31, -7.57, 38.92], [0.05, -7.9, 38.95], [0.05, -7.89, 36.63], [0.3, -10.14, 36.63], [2.32, -7.57, 34.33], [0.05, -7.89, 34.33], [0.05, -7.91, 32.05], [2.31, -7.57, 31.99], [2.31, -7.57, 29.82], [0.04, -7.9, 29.69], [-2.46, -5.97, 41.11], [-2.71, -3.73, 41.31], [-0.2, -5.65, 38.92], [-2.46, -5.97, 38.95], [-2.46, -5.97, 36.63], [-2.21, -8.21, 36.63], [-0.2, -5.65, 34.33], [-2.46, -5.97, 34.33], [-2.46, -5.95, 32.04], [-0.19, -5.65, 32.0], [-0.19, -5.65, 29.83], [-2.45, -5.99, 29.67], [5.08, -11.74, 41.11], [4.83, -9.5, 41.31], [-2.71, -3.73, 38.92], [5.08, -11.74, 38.95], [5.08, -11.74, 36.63], [-4.72, -6.29, 36.63], [-2.71, -3.73, 34.33], [5.08, -11.74, 34.33], [5.1, -11.73, 32.05], [-2.7, -3.72, 31.96], [-2.69, -3.71, 29.68], [5.1, -11.75, 29.76], [2.57, -9.82, 41.11], [2.32, -7.57, 41.31], [4.83, -9.5, 38.92], [2.57, -9.82, 38.95], [2.57, -9.82, 36.63], [2.82, -12.06, 36.63], [4.83, -9.5, 34.33], [2.57, -9.82, 34.33], [2.56, -9.82, 32.06], [4.82, -9.5, 32.0], [4.78, -9.54, 29.79], [2.53, -9.81, 29.79], [-1.96, -10.46, 41.11], [-2.21, -8.22, 41.31], [0.3, -10.14, 38.92], [-1.96, -10.46, 38.95], [-1.96, -10.46, 36.63], [4.33, -5.01, 36.63], [0.3, -10.14, 34.33], [-1.96, -10.46, 34.33], [-1.96, -10.47, 32.06], [0.3, -10.14, 31.98], [0.3, -10.15, 29.68], [-1.96, -10.46, 29.78], [-4.47, -8.54, 41.11], [-4.72, -6.29, 41.31], [-2.21, -8.22, 38.92], [-4.47, -8.54, 38.95], [-4.47, -8.54, 36.63], [1.81, -3.09, 36.63], [-2.21, -8.21, 34.33], [-4.47, -8.54, 34.33], [-4.48, -8.56, 32.06], [-2.21, -8.21, 32.09], [-2.22, -8.23, 29.96], [-4.47, -8.53, 29.75], [3.07, -14.31, 41.11], [2.82, -12.06, 41.31], [-4.73, -6.29, 38.92], [3.07, -14.31, 38.95], [3.07, -14.3, 36.63], [-0.7, -1.16, 36.63], [-4.72, -6.29, 34.33], [3.07, -14.3, 34.33], [3.08, -14.3, 32.05], [-4.72, -6.29, 32.0], [-4.73, -6.29, 29.83], [3.07, -14.31, 29.68], [0.55, -12.38, 41.11], [0.3, -10.14, 41.31], [2.82, -12.06, 38.92], [0.56, -12.38, 38.95], [0.56, -12.38, 36.63], [6.84, -6.93, 36.63], [2.82, -12.06, 34.33], [0.56, -12.38, 34.33], [0.56, -12.36, 32.06], [2.82, -12.06, 32.0], [2.84, -12.05, 29.82], [0.56, -12.39, 29.73]], "largest_force_eV_per_A": 0.075}, "notes_on_the_results": {"warnings": ["RbHoS₂'s bare levels, and so the dipole, are those of its partly filled plane, and may be far from a real surface's. So may the line-up, where the crystals hardly bond.", "The Fermi level has reached r²SCAN's own conduction band, whose carriers hold it back, so the barriers are less sure. The edges are read just behind the relaxed atoms."]}, "run_times": ["structure search with the learned potential PET-MAD and D3 (240 atoms): 215 s on 16 vCPUs (AMD EPYC).", "r²SCAN+rVV10 potentials and edges of a bulk crystal in our DFT code (4 atoms): 5 s on 16 vCPUs (AMD EPYC).", "HSE06 band edges of a bulk crystal in our DFT code (4 atoms): 28 s on 16 vCPUs (Intel Xeon).", "r²SCAN+rVV10 relaxation of a slab in our DFT code, 3 runs (96 to 240 atoms): 132 to 1,235 s each on 16 vCPUs (Intel Xeon).", "r²SCAN+rVV10 single point of a slab in our DFT code (240 atoms): 392 s on 60 vCPUs (Intel Xeon).", "r²SCAN+rVV10 single point of a slab in our DFT code, 2 runs (96 to 144 atoms): 137 to 190 s each on 16 vCPUs (AMD EPYC)."]}